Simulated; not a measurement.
{"property": "wetting of a surface by a metal: the energies of its first pseudomorphic layers", "metal": "Nb", "substrate": "Pt(110)", "series": ["Whole layers on Pt(110), by the metal", "Whole layers of Nb, by the substrate"], "slab": "The slab was cut from the bulk crystal, and its lowest 3 atoms are held. Its cell has 11 atoms.", "method": "Plane-wave PAW DFT, with a dipole correction, a 17×12 k-mesh shifted off Γ and 0.15 eV of Gaussian smearing, from which the energies are extrapolated to none. r²SCAN+rVV10 (cutoff 570 eV) chose the structures. PBEsol (420 eV), rev-vdW-DF2 (420 eV) and RPBE (420 eV) relaxed those again wherever they give a value, with no wider search. Each of these has its own lattice constant. In the DFT code each final energy had a search for lower electronic states with collinear spins, which doesn't try every magnetic order. There is no spin–orbit, zero-point or thermal term, and no vibrations were calculated. The free atom is in each method's lowest state, which needn't be the real atom's.", "search": "Each layer has one atom in the face's smallest cell. It was relaxed from each deep hollow of the best stack so far. The stacks of two and three were also built whole on the clean slab, with each layer in either of its two deepest places, and relaxed. Each method then relaxed the best again from a shifted start with no symmetry, while the other places may be saddles. The buried layer began as the first, with its atom and the substrate's top one swapped. The face's smallest cell allows nothing with a longer period, such as a slightly denser or looser layer, a dislocation, a ripple, or an alloy or antiferromagnetic order within a layer, any of which could lie lower. The clean face is unreconstructed too, which favours wetting where the real one reconstructs.", "definitions": "A layer's energy is the best stack's with it less the best without it, for each atom, over the unstrained bulk metal. If the first is negative, a whole layer is lower than large islands on this bare surface, so the metal wets it in equilibrium. If it's positive, this pseudomorphic layer alone doesn't wet.", "known_errors": "This method missed our own mark against measurements. In r²SCAN+rVV10 the first layer's sign gave the observed growth in 29 of 35 pairs, and wrongly said 'wets' in 1 and 'does not wet' in 5, while guessing that metals alone are wetted gets 29. Most of the latter misses are cobalt's. Real growth needn't be in equilibrium, and no nitride or carbide was among those pairs. On twelve of their own faces, metals' layers, which should be zero, were within 0.04 eV of it (about 1% of their cohesive energies). The smallest cell can hold a layer that isn't stable. ", "doubts": ["Some of these results are doubtful; see the notes after them."], "layers'_energies_over_the_bulk_metal_eV": {"layer 1": {"r²SCAN+rVV10": -1.1, "PBEsol": -0.9, "rev-vdW-DF2": -0.87, "RPBE": -0.77}, "layer 2": {"r²SCAN+rVV10": 0.34, "PBEsol": 0.26, "rev-vdW-DF2": 0.25, "RPBE": 0.31}, "layer 3": {"r²SCAN+rVV10": 0.08, "PBEsol": 0.08, "rev-vdW-DF2": 0.05, "RPBE": 0.05}}, "agreement_on_the_sign": {"layer 1": "all 4 methods agree", "layer 2": "all 4 methods agree", "layer 3": "all 4 methods agree"}, "first_layer's_change_of_the_surface_energy_J_per_m2": {"r²SCAN+rVV10": -1.62, "PBEsol": -1.33, "rev-vdW-DF2": -1.27, "RPBE": -1.1}, "first_layer's_binding_against_free_atoms_eV": {"r²SCAN+rVV10": 7.86, "PBEsol": 8.6, "rev-vdW-DF2": 8.22, "RPBE": 7.16}, "first_layer_buried_under_the_substrate's_top_layer_over_lying_on_it_eV": {"r²SCAN+rVV10": -1.04, "PBEsol": -1.12, "rev-vdW-DF2": -1.16, "RPBE": -1.16}, "free_atom's_unpaired_electrons": {"r²SCAN+rVV10": 5.0, "PBEsol": 5.0, "rev-vdW-DF2": 5.0, "RPBE": 5.0}, "bulk_metal_cohesive_energy_eV": {"r²SCAN+rVV10": 6.76, "PBEsol": 7.7, "rev-vdW-DF2": 7.34, "RPBE": 6.39}, "in_r²SCAN+rVV10": {"surface_cell_ang": [[2.776, 0.0], [0.0, 3.926]], "bulk_metal": "bcc, with a = 3.294 Å", "principal_strains_of_the_layers_percent": {"against fcc (110) at the same volume per atom": [-5.4, -5.4]}, "clean_slab": {"work_function_eV": 5.38}, "with 1 layer": {"neighbours_beneath_from_the_first_layer_up": ["1 Pt at 2.64 Å and 4 Pt at 2.66 Å, and straight above Pt at a depth of 2.64 Å"], "bader_charges_from_the_first_layer_up_e": [1.05], "Hirshfeld_moments_from_the_first_layer_up_muB": [0.72], "top_layer's_d_band_centre_within_-10_to_8_eV_of_the_Fermi_level_eV": 0.11, "work_function_eV": 3.74, "atoms_ang": ["Pt 0.000 0.000 2.000", "Pt 1.388 1.963 3.388", "Pt 0.000 0.000 4.776", "Pt 1.388 1.963 6.180", "Pt 0.000 0.000 7.559", "Pt 1.388 1.963 8.955", "Pt 0.000 0.000 10.350", "Pt 1.388 1.963 11.752", "Pt 0.000 0.000 13.144", "Pt 1.388 1.963 14.564", "Pt -0.001 0.000 16.059", "Nb 1.387 1.963 17.208"]}, "with 2 layers": {"neighbours_beneath_from_the_first_layer_up": ["3 Pt at 2.71 Å, 1 Pt at 2.72 Å and 1 Pt at 2.75 Å, and straight above Pt at a depth of 2.75 Å", "4 Nb at 2.92 Å and 1 Pt at 2.92 Å, and straight above Pt at a depth of 2.92 Å"], "bader_charges_from_the_first_layer_up_e": [0.82, 0.13], "Hirshfeld_moments_from_the_first_layer_up_muB": [0.05, -0.33], "top_layer's_d_band_centre_within_-10_to_8_eV_of_the_Fermi_level_eV": 0.76, "work_function_eV": 3.85, "atoms_ang": ["Pt 0.000 0.000 2.000", "Pt 1.388 1.963 3.388", "Pt 0.000 0.000 4.776", "Pt 1.389 1.963 6.178", "Pt 0.002 0.000 7.557", "Pt 1.390 1.963 8.948", "Pt 0.003 0.000 10.348", "Pt 1.391 1.962 11.734", "Pt 0.003 -0.001 13.155", "Pt 1.392 1.962 14.551", "Pt 0.004 -0.001 16.043", "Nb 1.393 1.962 17.304", "Nb 2.781 3.925 18.966"]}, "with 3 layers": {"neighbours_beneath_from_the_first_layer_up": ["2 Pt at 2.70 Å, 2 Pt at 2.71 Å and 1 Pt at 2.74 Å, and straight above Pt at a depth of 2.74 Å", "2 Nb at 2.85 Å, 1 Pt at 2.95 Å and 2 Nb at 3.05 Å", "2 Nb at 2.73 Å and 2 Nb at 2.97 Å"], "bader_charges_from_the_first_layer_up_e": [0.94, 0.07, -0.01], "Hirshfeld_moments_from_the_first_layer_up_muB": [0.01, -0.05, -0.47], "top_layer's_d_band_centre_within_-10_to_8_eV_of_the_Fermi_level_eV": 0.76, "work_function_eV": 3.76, "atoms_ang": ["Pt 0.000 0.000 2.000", "Pt 1.388 1.963 3.388", "Pt 0.000 0.000 4.776", "Pt 1.388 1.963 6.179", "Pt 0.000 0.000 7.557", "Pt 1.389 1.963 8.949", "Pt 0.002 0.000 10.348", "Pt 1.391 1.963 11.736", "Pt 0.001 0.000 13.155", "Pt 1.389 1.963 14.554", "Pt 0.005 0.000 16.055", "Nb 1.388 1.963 17.296", "Nb 2.997 3.926 18.994", "Nb 4.627 5.888 20.505"]}, "with the buried layer": {"top_atoms_ang": ["Pt 0.010 0.001 13.152", "Pt 1.398 1.964 14.531", "Nb 0.011 0.001 15.912", "Pt 1.399 1.964 17.326"]}}, "notes_on_the_results": {"doubts": ["The program questioned the state or energy of the stack of 1 in r²SCAN+rVV10 (unconfirmed_state), the stack of 1 in RPBE (unconfirmed_state), the stack of 2 in r²SCAN+rVV10 (unconfirmed_state), the stack of 2 in RPBE (unconfirmed_state), the stack of 3 in r²SCAN+rVV10 (unconfirmed_state), the stack of 3 in RPBE (unconfirmed_state), the buried layer in r²SCAN+rVV10 (unconfirmed_nonmagnetic_state), the free atom in PBEsol (fractionally_occupied_shell) and the free atom in rev-vdW-DF2 (fractionally_occupied_shell).", "The clean slab is magnetic in r²SCAN+rVV10, which may be an artefact, and the energies there include whatever of that magnetism the metal quenches."]}, "run_times": ["r²SCAN+rVV10 relaxation of a bulk metal in the DFT code, 2 runs (1 atoms): 10 to 14 s each on 8 vCPUs (AMD EPYC).", "r²SCAN+rVV10 relaxation of a clean slab (11 atoms): 303 s on 16 vCPUs (AMD EPYC).", "r²SCAN+rVV10 relaxation of whole layers, with the search for lower states, in the DFT code, 12 runs (12 to 14 atoms): 1,200 to 5,646 s each on 8 vCPUs (AMD EPYC, Intel Xeon).", "r²SCAN+rVV10 relaxation of whole layers from a shifted start, with no symmetry, in the DFT code, 4 runs (12 to 14 atoms): 148 to 522 s each on 8 vCPUs (AMD EPYC).", "PBEsol relaxation of a bulk metal in the DFT code, 2 runs (1 atoms): 7 to 8 s each on 8 vCPUs (AMD EPYC).", "PBEsol relaxation of a clean slab (11 atoms): 15 s on 16 vCPUs (AMD EPYC).", "PBEsol relaxation of whole layers, with the search for lower states, in the DFT code, 4 runs (12 to 14 atoms): 185 to 395 s each on 8 vCPUs (AMD EPYC).", "PBEsol relaxation of whole layers from a shifted start, with no symmetry, in the DFT code, 4 runs (12 to 14 atoms): 67 to 198 s each on 8 vCPUs (AMD EPYC, Intel Xeon).", "rev-vdW-DF2 relaxation of a bulk metal in the DFT code, 2 runs (1 atoms): 9 s each on 8 vCPUs (AMD EPYC).", "rev-vdW-DF2 relaxation of a clean slab (11 atoms): 21 s on 16 vCPUs (AMD EPYC).", "rev-vdW-DF2 relaxation of whole layers, with the search for lower states, in the DFT code, 4 runs (12 to 14 atoms): 254 to 328 s each on 8 vCPUs (AMD EPYC).", "rev-vdW-DF2 relaxation of whole layers from a shifted start, with no symmetry, in the DFT code, 4 runs (12 to 14 atoms): 81 to 174 s each on 8 vCPUs (AMD EPYC).", "RPBE relaxation of a bulk metal in the DFT code, 2 runs (1 atoms): 8 s each on 8 vCPUs (AMD EPYC).", "RPBE relaxation of a clean slab (11 atoms): 15 s on 16 vCPUs (AMD EPYC).", "RPBE relaxation of whole layers, with the search for lower states, in the DFT code, 4 runs (12 to 14 atoms): 339 to 578 s each on 8 vCPUs (AMD EPYC).", "RPBE relaxation of whole layers from a shifted start, with no symmetry, in the DFT code, 4 runs (12 to 14 atoms): 73 to 154 s each on 8 vCPUs (AMD EPYC).", "relaxation of a stack of layers in the DFT code, with no result as it ran out of memory, 5 runs: 3,512 to 8,270 s each on 8 vCPUs (AMD EPYC, Intel Xeon).", "r²SCAN+rVV10 relaxation of whole layers, with the search for lower states, in the DFT code, 5 runs (14 atoms): 1,628 to 2,883 s each on 16 vCPUs (AMD EPYC, Intel Xeon).", "r²SCAN+rVV10 single point of a clean slab, with the search for lower states, in the DFT code (11 atoms): 325 s on 16 vCPUs (AMD EPYC).", "r²SCAN+rVV10 states of a free atom in the DFT code (1 atoms): 95 s on 8 vCPUs (AMD EPYC).", "PBEsol single point of a clean slab, with the search for lower states, in the DFT code (11 atoms): 51 s on 16 vCPUs (AMD EPYC).", "PBEsol states of a free atom in the DFT code (1 atoms): 28 s on 8 vCPUs (AMD EPYC).", "rev-vdW-DF2 single point of a clean slab, with the search for lower states, in the DFT code (11 atoms): 60 s on 16 vCPUs (AMD EPYC).", "rev-vdW-DF2 states of a free atom in the DFT code (1 atoms): 267 s on 8 vCPUs (AMD EPYC).", "RPBE single point of a clean slab, with the search for lower states, in the DFT code (11 atoms): 60 s on 16 vCPUs (AMD EPYC).", "RPBE states of a free atom in the DFT code (1 atoms): 17 s on 8 vCPUs (AMD EPYC)."]}